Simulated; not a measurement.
{"formula": "HfPN3", "space_group": "C2/c", "property": "orbital make-up of the electronic states", "method": {"name": "r²SCAN, with Löwdin's projections of the states", "program": "our DFT code", "known_error": "In our tests on 61 crystals, our DFT code and VASP agreed within 0.05 eV on a centre and 1 point on a share nine times in ten, but another choice of orbitals often changes a share by 10 to 60% of itself, and typically moves a centre by 0.1 eV, or by 0.3 for an early metal's d and 0.7 for a metal's p."}, "notes": ["Our DFT code projects the states on free atoms' orbitals, made orthogonal by Löwdin's method, and our own script averages over energy, so counts and shares are approximate.", "A shell's centre is the mean energy of the middle 80% of its filled states, over all its element's atoms, and its marks are the means around their 10% and 90% points. Its count includes its share of the bonds, so a formally empty shell has one too.", "What a shell has below the lowest energy that is counted, as in the 2s bands of N, O and F, is left out, so its count can be short.", "Energies are from the valence-band top, and states are counted down to −12 eV. A shell may have gaps between its marks, so its centre is a mean and needn't be a level. Weight in a distant band can pull a mark far out, and the centre too.", "The shares of the highest filled and the lowest empty state are means over any states that are degenerate with them. Those within 0.3 eV can differ, since a flatter band nearby can outweigh that state.", "The rest of the states lies in shells that aren't named, such as most elements' outer s, or in no orbital, as between the atoms. Most metals' empty p shells aren't projected on, so their neighbours' counts and shares take in part of that weight.", "These states are calculated without spin–orbit coupling, which would split Hf 5d.", "The remaining notes are on the crystal's structure and ground state.", "The gap in r²SCAN is typically 20 to 30% too narrow, by our tests."], "caution": "The crystal's structure or ground state is in some doubt; see the notes after the results.", "values": {"filled_shells": {"Hf 5d": {"electrons_per_atom": 2.0, "centre_eV": -3.58, "lower_mark_eV": -6.7, "upper_mark_eV": -1.2}, "P 3p": {"electrons_per_atom": 1.3, "centre_eV": -6.23, "lower_mark_eV": -9.4, "upper_mark_eV": -3.0}, "N 2p": {"electrons_per_atom": 4.3, "centre_eV": -3.27, "lower_mark_eV": -7.2, "upper_mark_eV": -0.8}}, "shares_within_0.3_eV_of_the_valence_band_top_percent": {"N 2p": 91, "Hf 5d": 3, "P 3p": 2, "the rest": 5}, "shares_within_0.3_eV_of_the_conduction_band_bottom_percent": {"Hf 5d": 77, "N 2p": 10, "P 3p": 4, "the rest": 9}, "shares_of_the_highest_filled_state_percent": {"N 2p": 94, "Hf 5d": 1, "P 3p": 1, "the rest": 4}, "shares_of_the_lowest_empty_state_percent": {"Hf 5d": 81, "N 2p": 6, "P 3p": 5, "the rest": 8}}, "structure": {"cell": {"a": 9.774, "b": 8.764, "c": 5.234, "beta": 105.22}, "sites": [["Hf", "4e", 0, 0.1021, 0.25], ["Hf", "4e", 0, 0.6748, 0.25], ["P", "8f", 0.2095, 0.4068, 0.2553], ["N", "8f", 0.1202, 0.1048, 0.6546], ["N", "8f", 0.1282, 0.2561, 0.1327], ["N", "8f", 0.1428, 0.4677, 0.5044]], "relaxed_in": "r²SCAN", "starting_structure": "a guess, made by putting other elements into another crystal's structure, and relaxing or resizing it with learned potentials"}, "ground_state": {"method": "r²SCAN", "program": "our DFT code", "energy_above_hull_meV_per_atom": 0, "magnetic_order": "none"}, "notes_on_the_results": {"notes": ["The remaining notes are on the crystal's structure and ground state.", "Started from a learned potential's guess instead, DFT relaxes the crystal into another form, with space group C2/c and 11.52 Å³ per atom, which is 8 meV per atom lower, and which the energy above the hull doesn't count."]}, "run_times": {"this_property": ["Our DFT code, r²SCAN single point with density of states (20 atoms, 80 k-points, 891-point k-mesh for the density of states): 36 s on 16 vCPUs (AMD EPYC)."]}}